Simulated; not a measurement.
{"material": "I-42d ZnSnSb₂(101) on P4₂/mnm TiO₂(110)", "family": "junctions of semiconductors and insulators", "design": {"substrate": "TiO2", "film": "ZnSnSb2", "fit": 1}, "method": "One abrupt interface between two stoichiometric slabs in vacuum, at 0 K, with the film strained to the substrate. Indices are on the axes of each space group's standard setting. Each crystal was relaxed beforehand in r²SCAN+rVV10 in VASP. The learned potential PET-MAD ranked its faces and endings, and with D3 chose the arrangement, and but for magnetic metals and some other magnets set the film's thinning and inner displacements and each slab's far face, which DFT holds as they are. r²SCAN+rVV10 in our DFT code (PAW, 480 eV, dipole correction) relaxed up to 6 Å on each side of the interface, and the same atoms of each slab alone, for up to three pairs of endings. The values are those of the pair with the highest work of separation less the cost of its two cuts, which is the potential's less what the bare slabs gain in DFT. Band edges are those of the unstrained bulk crystals in HSE06, plus any spin–orbit shift from r²SCAN in VASP, lined up by the atoms' potentials in each slab's middle, and followed to the interface along any field there.", "check_against_measurements": {"summary": "The valence offsets were compared with published measurements on 103 pairs, whatever face was measured, and the conduction offsets on 40, many of them derived from measured gaps. They were 0.91 and 0.93 eV off (root mean square). Half of the valence offsets were within 0.38 eV, but 19 missed by over 1 eV, and the worst by 3.9 eV. Sorted afterwards, those with a face that is said to be made neutral by a partly filled plane, or with a warning of a field, did no better than predicting no change, and those with a gap of over 6 eV were about 1.2 eV off. The work and the dipole are unchecked. About a fifth of the library was added after this comparison: most of its magnets, ordered alloys and semimetals, every crystal of over 24 atoms, and those with Pr, Nd or a noble gas.", "properties": {"valence offset": {"bar": "missed, with a mean error in a change of 0.92 eV, against a bar of 0.35 and 1.76 for predicting no change", "least_change_taken_as_resolved": "0.95 eV"}, "conduction offset": {"bar": "missed, with a mean error in a change of 0.70 eV, against a bar of 0.35 and 1.42 for predicting no change", "least_change_taken_as_resolved": "0.95 eV"}}}, "known_limit": "Our DFT code often warns that a k-mesh, which is shifted off Γ, lacks the crystal's symmetry. For 107 bulk crystals with that warning, the HSE06 gaps were within 0.1 eV of VASP's. Its effect on the slabs is untested.", "warnings": ["Nothing tests how far the two crystals would react in time, or whether this interface could be grown. Other faces, endings or oxygen contents can give very different values."], "caution": "Some of these results are doubtful; see the notes after them.", "substrate": {"formula": "TiO2", "space_group": "P4_2/mnm", "lattice_lengths_A": [4.587, 4.587, 2.957], "face": "(110)", "cells_in_the_ending": 1, "outer_planes_before_relaxing": "O, Ti₂O₂ at 1.3 Å, O at 2.5 Å", "on_the_relaxed_bare_face": "each element's outermost atom lies at a depth of 0.0 Å for O and 1.1 Å for Ti", "hse06_gap_eV": 3.37, "r2scan_rvv10_gap_without_spin_orbit_coupling_eV": 2.21, "spin_orbit_coupling_included": false, "bare_ionisation_energy_eV": 8.06, "bare_electron_affinity_eV": 4.69}, "film": {"formula": "ZnSnSb2", "space_group": "I-42d", "lattice_lengths_A": [6.287, 6.287, 12.616], "face": "(101)", "cells_in_the_ending": 2, "outer_planes_before_relaxing": "Zn, Sb at 0.7 Å, Zn at 1.4 Å, Sb₂ at 2.0 Å", "on_the_relaxed_bare_face": "each element's outermost atom lies at a depth of 0.0 Å for Sb, 0.7 Å for Zn and 2.3 Å for Sn", "note": "The lattice lengths are the unstrained crystal's, and the bare levels the strained film's.", "hse06_gap_eV": 0.36, "r2scan_rvv10_gap_without_spin_orbit_coupling_eV": 0.23, "spin_orbit_coupling_included": true, "bare_ionisation_energy_eV": 4.61, "bare_electron_affinity_eV": 4.25}, "fit": "2 cells of ZnSnSb₂(101) on 5 of TiO₂(110), with [010] along [1-10], in 95.9 Å² and 244 atoms; the film is strained by +4.9% and +3.2% in the plane and −2.7% along its normal", "values": {"valence_offset_eV": 2.98, "conduction_offset_eV": -0.03, "work_of_separation_J_per_m2": 0.43, "shortest_distance_across_A": 2.0, "interface_dipole_eV": -0.47, "alignment": "between types I and II, as the two conduction edges are nearly level"}, "standard_errors": {"valence_offset_eV": 0.2, "conduction_offset_eV": 0.2, "interface_dipole_eV": 0.2}, "definitions": {"valence_offset_eV": "The film's valence edge less the substrate's.", "conduction_offset_eV": "The film's conduction edge less the substrate's.", "work_of_separation_J_per_m2": "The energy to part the interface into two relaxed slabs, with the film still strained.", "shortest_distance_across_A": "The shortest distance between an atom of the substrate and one of the film.", "interface_dipole_eV": "How far joining raises the film's levels against the substrate's, from where a common vacuum level puts them.", "standard_errors": "Rough allowances for tied endings, a field in a slab, charge in r²SCAN's bands or a semimetal's gap on the k-mesh. They aren't statistical, and leave out the method's own error."}, "search": ["the learned potential PET-MAD, with D3's dispersion, relaxed 32 placings of 2 pairs of endings, and has a work of separation of 0.52 J/m² for this one", "TiO₂ ends, before relaxing and in one cell of its face, in O, Ti₂O₂ at 1.3 Å, O at 2.5 Å", "ZnSnSb₂(101) is made neutral by a partly filled outer plane, and ends, before relaxing and in 2 cells of its face, in Zn, Sb at 0.7 Å, Zn at 1.4 Å, Sb₂ at 2.0 Å"], "other_endings": ["in the same DFT with ZnSnSb₂ ending in Sb, Zn₂ at 0.7 Å, Sb₂ at 1.3 Å, Sn₂ at 2.1 Å, which ranks 0.07 J/m² behind: valence offset +3.14 eV, conduction offset +0.13 eV, dipole −0.44 eV and work of separation 0.49 J/m², with a bare ionisation energy of 4.48 eV for ZnSnSb₂ and Zn–O nearest across (its joined cell's furthest atom, of Sb, moved 1.58 Å; less sure, for a field in a slab, charge in r²SCAN's own bands, states deep in a bare slab's gap, a rearranged joined cell and a rearranged bare slab)"], "bonding": "shortest distance across 2.00 Å (Zn–O, the film's atom first); contacts within 1.17 times their covalent radii and 0.7 Å of both atoms' shortest: Zn–O 2.1 per nm² at 2.00–2.03 Å, Sb–Ti 1.0 per nm² at 2.89 Å", "structure": {"cell_A": [[0.0, 6.488, 0.0], [-14.787, 0.0, 0.0], [0.0, 0.0, 56.0]], "symbols": "O Ti Ti O O O O Ti Ti O O O O Ti Ti O O O O Ti Ti O O O O Ti Ti O O O O Ti Ti O O O O Ti Ti O O O O Ti Ti O O O O Ti Ti O O O O Ti Ti O O O O Ti Ti O O O O Ti Ti O O O O Ti Ti O O O O Ti Ti O O O O Ti Ti O O O O Ti Ti O O O O Ti Ti O O O O Ti Ti O O O O Ti Ti O O O O Ti Ti O O O O Ti Ti O O O O Ti Ti O O O O Ti Ti O O O O Ti Ti O O O O Ti Ti O O O O Ti Ti O O O O Ti Ti O O O O Ti Ti O O O O Ti Ti O O O O Ti Ti O O O Zn Sb Zn Sb Sb Sn Sn Sb Sb Sn Sn Sb Sb Zn Zn Sb Sb Zn Zn Sb Sb Sn Sn Sb Sb Sn Sn Sb Sb Zn Zn Sb Sb Zn Zn Sb Sb Sn Sn Sb Sb Sn Sn Sb Sb Zn Zn Sb Sb Zn Zn Sb Sb Sn Sn Sb Sb Sn Sn Sb Sb Zn Sb Zn", "substrate_atoms": 180, "positions_from_the_learned_potential_A": [[-11.82, 6.48, 7.09], [-11.83, 3.24, 8.55], [-10.33, 0.0, 8.15], [-10.35, 2.03, 8.22], [-10.34, 4.46, 8.23], [-11.83, 0.0, 9.63], [-11.83, 3.24, 10.35], [-11.82, 6.49, 11.48], [-10.35, 3.24, 11.7], [-10.35, 5.19, 11.59], [-10.35, 1.3, 11.59], [-11.83, 3.24, 12.88], [-11.83, 0.0, 13.58], [-11.83, 3.24, 14.85], [-10.35, 0.0, 14.85], [-10.35, 1.97, 14.85], [-10.35, 4.51, 14.85], [-11.83, 0.0, 16.12], [-11.83, 3.24, 16.83], [-11.83, 0.0, 18.1], [-10.35, 3.24, 18.1], [-10.35, 5.22, 18.1], [-10.35, 1.27, 18.1], [-11.83, 3.24, 19.37], [-11.83, 0.0, 20.07], [-11.83, 3.18, 21.36], [-10.36, 6.41, 21.2], [-10.35, 1.95, 21.36], [-10.34, 4.53, 21.34], [-11.82, 6.48, 22.6], [-11.83, 3.28, 23.28], [-11.81, 0.03, 24.38], [-10.32, 3.26, 24.78], [-10.35, 5.28, 24.76], [-10.34, 1.24, 24.72], [-11.86, 3.22, 25.81], [-8.86, 6.48, 7.09], [-8.87, 3.24, 8.55], [-7.38, 0.0, 8.15], [-7.39, 2.03, 8.22], [-7.39, 4.46, 8.23], [-8.87, 0.0, 9.63], [-8.87, 3.24, 10.35], [-8.86, 6.49, 11.48], [-7.39, 3.24, 11.7], [-7.39, 5.19, 11.59], [-7.39, 1.3, 11.59], [-8.87, 3.24, 12.88], [-8.87, 0.0, 13.58], [-8.87, 3.24, 14.85], [-7.39, 0.0, 14.85], [-7.39, 1.97, 14.85], [-7.39, 4.51, 14.85], [-8.87, 0.0, 16.12], [-8.87, 3.24, 16.83], [-8.87, 0.0, 18.1], [-7.39, 3.24, 18.1], [-7.39, 5.22, 18.1], [-7.39, 1.27, 18.1], [-8.87, 3.24, 19.37], [-8.87, 0.0, 20.07], [-8.87, 3.2, 21.44], [-7.38, 6.41, 21.26], [-7.39, 1.95, 21.37], [-7.4, 4.53, 21.36], [-8.87, 6.48, 22.61], [-8.87, 3.26, 23.34], [-8.86, 6.49, 24.39], [-7.4, 3.25, 24.79], [-7.4, 5.27, 24.75], [-7.4, 1.23, 24.74], [-8.87, 3.24, 25.88], [-5.9, 6.48, 7.09], [-5.91, 3.24, 8.55], [-4.42, 0.0, 8.15], [-4.43, 2.03, 8.22], [-4.43, 4.46, 8.23], [-5.91, 0.0, 9.63], [-5.91, 3.24, 10.35], [-5.9, 6.49, 11.48], [-4.44, 3.24, 11.7], [-4.44, 5.19, 11.59], [-4.44, 1.3, 11.59], [-5.91, 3.24, 12.88], [-5.91, 0.0, 13.58], [-5.91, 3.24, 14.85], [-4.44, 0.0, 14.85], [-4.44, 1.97, 14.85], [-4.44, 4.51, 14.85], [-5.91, 0.0, 16.12], [-5.91, 3.24, 16.83], [-5.91, 0.0, 18.1], [-4.44, 3.24, 18.1], [-4.44, 5.22, 18.1], [-4.44, 1.27, 18.1], [-5.91, 3.24, 19.37], [-5.91, 0.0, 20.07], [-5.92, 3.17, 21.41], [-4.43, 6.4, 21.22], [-4.44, 1.95, 21.36], [-4.45, 4.53, 21.34], [-5.92, 6.47, 22.63], [-5.9, 3.26, 23.33], [-5.91, 0.0, 24.44], [-4.48, 3.28, 24.72], [-4.43, 5.27, 24.75], [-4.44, 1.25, 24.68], [-5.9, 3.23, 25.87], [-2.95, 6.48, 7.09], [-2.95, 3.24, 8.55], [-1.46, 0.0, 8.15], [-1.47, 2.03, 8.22], [-1.47, 4.46, 8.23], [-2.96, 0.0, 9.63], [-2.96, 3.24, 10.35], [-2.95, 6.49, 11.48], [-1.48, 3.24, 11.7], [-1.48, 5.19, 11.59], [-1.48, 1.3, 11.59], [-2.96, 3.24, 12.88], [-2.96, 0.0, 13.58], [-2.96, 3.24, 14.85], [-1.48, 0.0, 14.85], [-1.48, 1.97, 14.85], [-1.48, 4.51, 14.85], [-2.96, 0.0, 16.12], [-2.96, 3.24, 16.83], [-2.96, 0.0, 18.1], [-1.48, 3.24, 18.1], [-1.48, 5.22, 18.1], [-1.48, 1.27, 18.1], [-2.96, 3.24, 19.37], [-2.96, 0.0, 20.07], [-2.97, 3.19, 21.4], [-1.46, 6.4, 21.26], [-1.49, 1.95, 21.36], [-1.48, 4.53, 21.33], [-2.98, 6.48, 22.57], [-2.97, 3.28, 23.31], [-2.95, 0.05, 24.36], [-1.49, 3.3, 24.64], [-1.52, 5.26, 24.62], [-1.5, 1.27, 24.55], [-2.93, 3.17, 25.89], [-14.78, 6.48, 7.09], [-14.78, 3.24, 8.55], [-13.29, 0.0, 8.15], [-13.3, 2.03, 8.22], [-13.3, 4.46, 8.23], [-14.79, 0.0, 9.63], [-14.79, 3.24, 10.35], [-14.78, 6.49, 11.48], [-13.31, 3.24, 11.7], [-13.31, 5.19, 11.59], [-13.31, 1.3, 11.59], [0.0, 3.24, 12.88], [0.0, 0.0, 13.58], [0.0, 3.24, 14.85], [-13.31, 0.0, 14.85], [-13.31, 1.97, 14.85], [-13.31, 4.51, 14.85], [0.0, 0.0, 16.12], [0.0, 3.24, 16.83], [0.0, 0.0, 18.1], [-13.31, 3.24, 18.1], [-13.31, 5.22, 18.1], [-13.31, 1.27, 18.1], [0.0, 3.24, 19.37], [0.0, 0.0, 20.07], [-0.01, 3.17, 21.37], [-13.34, 6.39, 21.28], [-13.3, 1.95, 21.35], [-13.3, 4.53, 21.33], [-14.78, 6.47, 22.61], [-0.0, 3.28, 23.27], [-14.77, 0.01, 24.49], [-13.25, 3.28, 24.59], [-13.28, 5.29, 24.74], [-13.3, 1.26, 24.66], [-0.0, 3.29, 25.79], [-6.2, 5.46, 48.25], [-4.57, 3.65, 48.91], [-2.73, 4.97, 47.54], [-0.37, 3.75, 47.61], [-7.89, 0.76, 47.55], [-13.16, 5.13, 46.18], [-5.58, 2.24, 46.68], [-3.39, 0.5, 45.98], [-10.75, 3.73, 46.3], [-1.21, 2.23, 45.35], [-8.63, 5.5, 45.38], [-13.67, 0.77, 44.46], [-6.34, 3.92, 44.5], [-11.49, 2.38, 44.08], [-4.22, 5.48, 43.96], [-2.02, 4.07, 43.32], [-9.41, 0.83, 43.32], [-14.59, 5.49, 42.65], [-7.19, 2.25, 42.65], [-12.45, 3.92, 42.1], [-5.06, 0.67, 42.1], [-10.16, 5.49, 41.27], [-2.77, 2.25, 41.27], [-0.55, 0.52, 40.59], [-7.94, 3.76, 40.59], [-13.12, 2.25, 39.89], [-5.73, 5.49, 39.89], [-10.82, 0.68, 39.07], [-3.43, 3.92, 39.07], [-8.68, 2.25, 38.52], [-1.29, 5.5, 38.52], [-13.86, 4.07, 37.84], [-6.47, 0.83, 37.84], [-11.64, 5.49, 37.17], [-4.25, 2.25, 37.17], [-9.51, 3.92, 36.62], [-2.12, 0.67, 36.62], [-7.22, 5.49, 35.8], [-14.61, 2.25, 35.8], [-12.39, 0.52, 35.11], [-5.0, 3.76, 35.11], [-10.18, 2.25, 34.42], [-2.79, 5.49, 34.42], [-7.88, 0.68, 33.59], [-0.49, 3.92, 33.59], [-5.74, 2.25, 33.05], [-13.13, 5.5, 33.05], [-10.93, 4.09, 32.39], [-3.61, 0.77, 32.35], [-8.82, 5.62, 31.59], [-1.44, 2.22, 31.77], [-6.66, 3.99, 31.16], [-14.02, 0.75, 31.35], [-4.39, 5.51, 30.19], [-11.71, 2.24, 30.38], [-9.63, 0.47, 29.4], [-2.25, 3.67, 29.73], [-7.23, 1.94, 29.33], [-14.75, 5.36, 29.36], [-5.17, 0.64, 27.93], [-12.41, 4.06, 28.32], [-2.93, 2.18, 27.62], [-0.94, 0.39, 27.32], [-14.28, 2.46, 27.49]], "relaxed_positions_A": [[-11.82, 6.48, 7.09], [-11.83, 3.24, 8.55], [-10.33, 0.0, 8.15], [-10.35, 2.03, 8.22], [-10.34, 4.46, 8.23], [-11.83, 0.0, 9.63], [-11.83, 3.24, 10.35], [-11.82, 6.49, 11.48], [-10.35, 3.24, 11.7], [-10.35, 5.19, 11.59], [-10.35, 1.3, 11.59], [-11.83, 3.24, 12.88], [-11.83, 0.0, 13.58], [-11.83, 3.24, 14.85], [-10.35, 0.0, 14.85], [-10.35, 1.97, 14.85], [-10.35, 4.51, 14.85], [-11.83, 0.0, 16.12], [-11.83, 3.24, 16.83], [-11.83, 0.0, 18.1], [-10.35, 3.24, 18.1], [-10.35, 5.22, 18.1], [-10.35, 1.27, 18.1], [-11.83, 3.24, 19.37], [-11.83, 0.0, 20.07], [-11.82, 3.22, 21.38], [-10.37, 6.46, 21.22], [-10.34, 1.95, 21.35], [-10.34, 4.53, 21.34], [-11.81, 6.48, 22.62], [-11.82, 3.27, 23.28], [-11.81, 0.02, 24.41], [-10.32, 3.25, 24.77], [-10.34, 5.26, 24.75], [-10.34, 1.22, 24.73], [-11.85, 3.2, 25.79], [-8.86, 6.48, 7.09], [-8.87, 3.24, 8.55], [-7.38, 0.0, 8.15], [-7.39, 2.03, 8.22], [-7.39, 4.46, 8.23], [-8.87, 0.0, 9.63], [-8.87, 3.24, 10.35], [-8.86, 6.49, 11.48], [-7.39, 3.24, 11.7], [-7.39, 5.19, 11.59], [-7.39, 1.3, 11.59], [-8.87, 3.24, 12.88], [-8.87, 0.0, 13.58], [-8.87, 3.24, 14.85], [-7.39, 0.0, 14.85], [-7.39, 1.97, 14.85], [-7.39, 4.51, 14.85], [-8.87, 0.0, 16.12], [-8.87, 3.24, 16.83], [-8.87, 0.0, 18.1], [-7.39, 3.24, 18.1], [-7.39, 5.22, 18.1], [-7.39, 1.27, 18.1], [-8.87, 3.24, 19.37], [-8.87, 0.0, 20.07], [-8.87, 3.23, 21.45], [-7.38, 6.46, 21.28], [-7.39, 1.95, 21.36], [-7.39, 4.53, 21.36], [-8.87, 6.48, 22.62], [-8.86, 3.24, 23.33], [-8.86, 6.48, 24.42], [-7.4, 3.23, 24.79], [-7.39, 5.26, 24.75], [-7.39, 1.22, 24.75], [-8.87, 3.23, 25.88], [-5.9, 6.48, 7.09], [-5.91, 3.24, 8.55], [-4.42, 0.0, 8.15], [-4.43, 2.03, 8.22], [-4.43, 4.46, 8.23], [-5.91, 0.0, 9.63], [-5.91, 3.24, 10.35], [-5.9, 6.49, 11.48], [-4.44, 3.24, 11.7], [-4.44, 5.19, 11.59], [-4.44, 1.3, 11.59], [-5.91, 3.24, 12.88], [-5.91, 0.0, 13.58], [-5.91, 3.24, 14.85], [-4.44, 0.0, 14.85], [-4.44, 1.97, 14.85], [-4.44, 4.51, 14.85], [-5.91, 0.0, 16.12], [-5.91, 3.24, 16.83], [-5.91, 0.0, 18.1], [-4.44, 3.24, 18.1], [-4.44, 5.22, 18.1], [-4.44, 1.27, 18.1], [-5.91, 3.24, 19.37], [-5.91, 0.0, 20.07], [-5.91, 3.22, 21.44], [-4.42, 6.46, 21.23], [-4.44, 1.95, 21.35], [-4.45, 4.53, 21.34], [-5.92, 6.47, 22.64], [-5.9, 3.25, 23.34], [-5.9, -0.01, 24.46], [-4.47, 3.26, 24.75], [-4.42, 5.26, 24.75], [-4.43, 1.23, 24.7], [-5.9, 3.22, 25.88], [-2.95, 6.48, 7.09], [-2.95, 3.24, 8.55], [-1.46, 0.0, 8.15], [-1.47, 2.03, 8.22], [-1.47, 4.46, 8.23], [-2.96, 0.0, 9.63], [-2.96, 3.24, 10.35], [-2.95, 6.49, 11.48], [-1.48, 3.24, 11.7], [-1.48, 5.19, 11.59], [-1.48, 1.3, 11.59], [-2.96, 3.24, 12.88], [-2.96, 0.0, 13.58], [-2.96, 3.24, 14.85], [-1.48, 0.0, 14.85], [-1.48, 1.97, 14.85], [-1.48, 4.51, 14.85], [-2.96, 0.0, 16.12], [-2.96, 3.24, 16.83], [-2.96, 0.0, 18.1], [-1.48, 3.24, 18.1], [-1.48, 5.22, 18.1], [-1.48, 1.27, 18.1], [-2.96, 3.24, 19.37], [-2.96, 0.0, 20.07], [-2.96, 3.22, 21.42], [-1.44, 6.45, 21.32], [-1.49, 1.95, 21.35], [-1.48, 4.53, 21.33], [-2.98, 6.47, 22.6], [-2.97, 3.27, 23.31], [-2.94, 0.03, 24.39], [-1.48, 3.26, 24.65], [-1.52, 5.24, 24.63], [-1.5, 1.26, 24.55], [-2.93, 3.15, 25.89], [-14.78, 6.48, 7.09], [-14.78, 3.24, 8.55], [-13.29, 0.0, 8.15], [-13.3, 2.03, 8.22], [-13.3, 4.46, 8.23], [-14.79, 0.0, 9.63], [-14.79, 3.24, 10.35], [-14.78, 6.49, 11.48], [-13.31, 3.24, 11.7], [-13.31, 5.19, 11.59], [-13.31, 1.3, 11.59], [0.0, 3.24, 12.88], [0.0, 0.0, 13.58], [0.0, 3.24, 14.85], [-13.31, 0.0, 14.85], [-13.31, 1.97, 14.85], [-13.31, 4.51, 14.85], [0.0, 0.0, 16.12], [0.0, 3.24, 16.83], [0.0, 0.0, 18.1], [-13.31, 3.24, 18.1], [-13.31, 5.22, 18.1], [-13.31, 1.27, 18.1], [0.0, 3.24, 19.37], [0.0, 0.0, 20.07], [0.0, 3.21, 21.39], [-13.36, 6.45, 21.33], [-13.3, 1.95, 21.34], [-13.3, 4.53, 21.33], [-14.78, 6.47, 22.62], [0.0, 3.26, 23.27], [-14.77, -0.03, 24.63], [-13.25, 3.25, 24.61], [-13.28, 5.27, 24.75], [-13.29, 1.24, 24.68], [0.01, 3.28, 25.79], [-6.26, 5.48, 48.35], [-4.62, 3.67, 49.01], [-2.78, 4.99, 47.64], [-0.43, 3.77, 47.71], [-7.94, 0.78, 47.64], [-13.22, 5.15, 46.28], [-5.63, 2.26, 46.78], [-3.44, 0.52, 46.08], [-10.8, 3.75, 46.4], [-1.26, 2.25, 45.45], [-8.68, 5.52, 45.48], [-13.72, 0.79, 44.55], [-6.4, 3.94, 44.6], [-11.54, 2.4, 44.18], [-4.28, 5.5, 44.06], [-2.07, 4.09, 43.42], [-9.46, 0.85, 43.42], [-14.64, 5.52, 42.75], [-7.25, 2.27, 42.75], [-12.5, 3.94, 42.2], [-5.11, 0.69, 42.2], [-10.21, 5.51, 41.37], [-2.82, 2.27, 41.37], [-0.6, 0.54, 40.69], [-8.0, 3.78, 40.69], [-13.17, 2.27, 39.99], [-5.78, 5.51, 39.99], [-10.87, 0.7, 39.17], [-3.48, 3.94, 39.17], [-8.73, 2.28, 38.62], [-1.34, 5.52, 38.62], [-13.91, 4.09, 37.94], [-6.52, 0.85, 37.94], [-11.7, 5.52, 37.27], [-4.3, 2.27, 37.27], [-9.56, 3.94, 36.72], [-2.17, 0.69, 36.72], [-7.27, 5.51, 35.89], [-14.66, 2.27, 35.89], [-12.45, 0.54, 35.21], [-5.05, 3.78, 35.21], [-10.23, 2.27, 34.52], [-2.84, 5.51, 34.52], [-7.93, 0.7, 33.69], [-0.54, 3.94, 33.69], [-5.79, 2.28, 33.15], [-13.18, 5.52, 33.15], [-10.98, 4.11, 32.49], [-3.66, 0.8, 32.45], [-8.86, 5.63, 31.7], [-1.52, 2.28, 31.86], [-6.68, 4.04, 31.24], [-14.1, 0.8, 31.46], [-4.4, 5.54, 30.28], [-11.76, 2.24, 30.5], [-9.65, 0.5, 29.47], [-2.28, 3.69, 29.75], [-7.25, 1.96, 29.45], [-14.78, 5.38, 29.49], [-5.17, 0.66, 28.01], [-12.44, 4.15, 28.53], [-2.94, 2.14, 27.65], [-0.82, 0.44, 27.36], [-14.19, 2.55, 27.55]], "largest_force_eV_per_A": 0.025}, "notes_on_the_results": {"warnings": ["The slab of TiO₂ carries a field, by which its levels are put 0.13 eV lower at the interface than in its middle. The values are less sure for that.", "ZnSnSb₂'s bare levels, and so the dipole, are those of its partly filled plane, and may be far from a real surface's. So may the line-up, where the crystals hardly bond.", "r²SCAN all but closes ZnSnSb₂'s gap, so its edges are less sure.", "In r²SCAN's narrower gaps the two crystals' bands overlap, so charge that passes between them may make the offsets too small.", "The joined cell has rearranged, moving an atom of Zn in ZnSnSb₂ by 1.6 Å, and another search could end elsewhere.", "Alone, the slab of ZnSnSb₂ has rearranged, moving an atom of Zn by 1.6 Å, much as in the joined cell. Its bare levels are that slab's, and the work is measured against it."]}, "run_times": ["structure search with the learned potential PET-MAD and D3 (244 atoms): 503 s on 16 vCPUs (Intel Xeon).", "r²SCAN+rVV10 potentials and edges of a bulk crystal in our DFT code, 2 runs (6 to 8 atoms): 4 to 10 s each on 16 vCPUs (AMD EPYC).", "HSE06 band edges of a bulk crystal in our DFT code, 2 runs (6 to 8 atoms): 6 to 34 s each on 16 vCPUs (AMD EPYC, Intel Xeon).", "r²SCAN+rVV10 relaxation of a slab in our DFT code, 5 runs (64 to 244 atoms): 106 to 3,303 s each on 16 vCPUs (AMD EPYC, Intel Xeon).", "r²SCAN+rVV10 single point of a slab in our DFT code, 5 runs (64 to 244 atoms): 52 to 844 s each on 16 vCPUs (AMD EPYC, Intel Xeon)."]}